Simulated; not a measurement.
{"property": "how strain changes a point defect's energies", "host": "anatase TiO2", "formula": "TiO2", "defect": "Al on a site of Ti", "symbol": "Al_Ti", "method": "Plane-wave PAW DFT, in a supercell of 162 sites with one k-point away from Γ, Gaussian smearing of 0.01 eV and no symmetry, at 0 K and without vibrations, dispersion or spin–orbit coupling. Each charge starts from its own lowest site, structure and spin, which a search of many sites, rebonded shapes and random moves had found in r²SCAN and HSE06, without strain and with an older build. HSE06 relaxed the atoms to 0.005 eV/Å without strain, and to 0.01 at each strain of the series. DD-r²SCAN and r²SCAN each moved the atoms again, without strain. Each method has its own lattice and elastic constants, and its cutoff's middle is 510 eV in HSE06, 570 eV in DD-r²SCAN and 570 eV in r²SCAN. DD-r²SCAN is a dielectric-dependent global hybrid on r²SCAN, whose 16.6% of exact exchange is the inverse of r²SCAN's optical permittivity. Each relaxed cell was searched for lower electronic states. A strained one starts from the unstrained structure and magnetic order, so another form may come lower under strain. Dipoles come from the stress less the perfect supercell's, averaged over the defect's own symmetry. Charged formation energies have Kumagai and Oba's correction, with r²SCAN's static permittivity and its slope in the strain. Their dipoles take the band edge's own slope, in place of the program's estimated offset.", "known_error": "Against measurements, and as a share of their mean size, HSE06 missed the volumes of 12 dopants in Si, Ge, GaAs and diamond by 20% on average, the pressure shifts of 16 levels in Si, Ge, GaAs and InP by 19%, and the traceless dipoles of 6 defects in Si and diamond by 26%, with every clear sign right. Most of those levels' shifts are largely the band's own. No other host was checked, and so no oxide or nitride.", "definitions": "Strain and stress are positive in tension. The conventional cell's a lies along x and its b in the plane of x and y, and tensors are listed as xx, yy, zz, yz, xz and xy. The elastic dipole is minus the formation energy's slope in the strain, with the atoms' chemical potentials fixed. The relaxation volume is that energy's slope in the pressure, where 1 Å³ is 6.24 meV/GPa. It's the crystal's change of volume at a fixed number of sites. An atom's listed neighbours are only its nearest, and may leave out bonds that are over about a tenth longer. A charged defect's values depend on where its electrons go, and have the Fermi level tied to the valence band's top unless they name the conduction band. Where a strain splits either edge, dipoles and slopes take its mean, while the series takes the highest valence state and the lowest conduction one. Under biaxial strain the crystal is a film on the named plane with a free face, and under uniaxial stress a bar along the named direction with free sides, both by linear elasticity. The values hold only for the printed form and its copies under the host's symmetry. Any form on an unlike site or along an unlike bond wasn't strained, though it can lie close in energy and have slopes of the other sign.", "notes": ["This host's static permittivity grows quickly under tension, and its inverse is extrapolated linearly, so charged states' values there are less sure.", "By the search it can also take the charge 0 and +1, at which it wasn't strained."], "host_crystal": {"space_group": "I4_1/amd", "a_b_c_Å": {"HSE06": [3.759, 3.759, 9.586], "DD-r²SCAN": [3.758, 3.758, 9.541], "r²SCAN": [3.777, 3.777, 9.581]}, "volume_per_atom_Å3": {"HSE06": 11.29, "DD-r²SCAN": 11.23, "r²SCAN": 11.39}, "bulk_modulus_GPa": {"HSE06": 201, "DD-r²SCAN": 204, "r²SCAN": 189}, "elastic_constants_in_HSE06_GPa": {"C11": 371, "C12": 164, "C13": 159, "C33": 227, "C44": 53, "C66": 67}, "band_gap_eV": {"HSE06": 3.71, "DD-r²SCAN": 4.0, "r²SCAN": 2.52}, "gap_under_pressure_meV_per_GPa": {"HSE06": -1.3, "DD-r²SCAN": -1.5, "r²SCAN": -3.4}, "dipole_to_add_per_unit_charge_for_the_conduction_band_in_HSE06_eV": [3.4, 3.4, -2.6, 0.0, 0.0, 0.0]}, "states": [{"charge": -1, "net_spin_μB": 0, "structure_in_HSE06": {"point_group_within_0.1_Å": "-42m", "in_words": "One Al has 6 O at 1.90 to 1.92 Å, and lies on a site of Ti, which in the perfect crystal has 6 neighbours at a mean 1.94 Å.", "nearest_atoms_Å": ["Al 0.00 0.00 0.00", "O -1.86 0.00 0.38", "O 0.00 1.86 -0.38", "O 1.87 0.00 0.38", "O 0.00 -1.87 -0.38", "O 0.00 0.00 1.92", "O 0.00 0.00 -1.92"]}, "Bader_charges_and_volumes_in_HSE06": "Al +2.60 e and 3.2 Å³; the perfect host's O -1.23 e and 13.6 Å³; the perfect host's Ti +2.45 e and 6.8 Å³", "elastic_dipole_eV": {"HSE06": [-3.0, -3.0, -5.3, 0.0, 0.0, 0.0], "DD-r²SCAN": [-3.5, -3.5, -5.7, 0.0, 0.0, 0.0], "r²SCAN": [-3.5, -3.5, -5.7, 0.0, 0.0, 0.0]}, "relaxation_volume_Å3": {"HSE06": -3.5, "DD-r²SCAN": -3.8, "r²SCAN": -4.2}, "relaxation_volume_with_the_Fermi_level_at_the_conduction_band_Å3": {"HSE06": -3.3, "DD-r²SCAN": -3.6, "r²SCAN": -3.6}, "slopes_of_the_formation_energy": {"meV_per_%_of_biaxial_strain": {"(0 0 1)": {"HSE06": -15, "DD-r²SCAN": -8, "r²SCAN": -12}}, "meV_per_%_of_strain_under_uniaxial_stress": {"[1 0 0]": {"HSE06": -6, "DD-r²SCAN": -3, "r²SCAN": -5}}}}], "agreement_of_the_methods": "Each of the defect's volumes and slopes has 3 methods. Of the 3 that aren't close to zero, they agree on every sign, and their range is a median 16% of the largest size.", "series_in_HSE06": {"hydrostatic_pressure": {"volume_change_%": [-1.5, 0.0, 1.5], "pressure_GPa": [3.09, 0.0, -2.93], "band_gap_eV": [3.703, 3.708, 3.711], "charge_-1": {"change_in_formation_energy_meV": [-69, 0, 62], "mean_distance_from_Al_to_its_6_nearest_O_Å": [1.899, 1.909, 1.919]}}, "biaxial_strain_on_(0 0 1)": {"strain_%": [-2.0, -1.0, 0.0, 1.0, 2.0], "stress_GPa": [-6.25, -3.12, 0.0, 3.17, 6.36], "volume_change_per_unit_strain": 0.6, "band_gap_eV": [3.934, 3.819, 3.708, 3.61, 3.522], "rise_of_the_valence_top_beyond_its_mean_slope_meV": [-16, -7, 0, -5, -17], "charge_-1": {"change_in_formation_energy_meV": [30, 18, 0, -16, -38], "mean_distance_from_Al_to_its_6_nearest_O_Å": [1.898, 1.903, 1.909, 1.914, 1.921]}}, "uniaxial_stress_along_[1 0 0]": {"strain_%": [-1.0, 0.0, 1.0], "stress_GPa": [-2.52, 0.0, 2.47], "volume_change_per_unit_strain": 0.24, "band_gap_eV": [3.755, 3.708, 3.671], "rise_of_the_valence_top_beyond_its_mean_slope_meV": [-5, 0, -3], "charge_-1": {"change_in_formation_energy_meV": [9, 0, -5], "mean_distance_from_Al_to_its_6_nearest_O_Å": [1.907, 1.909, 1.911]}}}, "run_times": ["HSE06 relaxation and search for lower states of the perfect supercell, in the DFT code (162 atoms): 39 s on one H200.", "HSE06 relaxation and search for lower states, in the DFT code (162 atoms): 38 s on one H200.", "HSE06 relaxations and searches for lower states under strain of the perfect supercell, in the DFT code, 3 runs (162 atoms): 61 to 113 s each on one H200.", "HSE06 relaxations and searches for lower states under strain, in the DFT code (162 atoms): 257 s on one H200.", "DD-r²SCAN relaxation and search for lower states of the perfect supercell, in the DFT code (162 atoms): 51 s on one H200.", "DD-r²SCAN relaxation and search for lower states, in the DFT code (162 atoms): 48 s on one H200.", "r²SCAN relaxation and search for lower states of the perfect supercell, in the DFT code (162 atoms): 199 s on 8 vCPUs (AMD EPYC).", "r²SCAN relaxation and search for lower states, in the DFT code (162 atoms): 379 s on 8 vCPUs (Intel Xeon)."]}